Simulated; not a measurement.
{"formula": "Na3HPo", "space_group": "Pm-3m", "property": "band gap", "method": {"name": "HSE06, without phonons or spin–orbit coupling, but for the values that name the coupling", "program": "dft", "known_error": "We have no test against measurement on compounds of Po or At, and in our tests on 56 of Tl, Pb or Bi, HSE06 without spin–orbit coupling missed the measured gap by 0.5 eV on average, and was usually too wide."}, "notes": ["The change that spin–orbit coupling makes to the gap is from HSE06 made self-consistent with it.", "In our tests on 16 gaps under 4 eV, HSE06 with the coupling was 0.2 eV narrower than measured on average, and it can be 1 eV narrower in an ionic crystal.", "The remaining notes are on the crystal's structure and ground state.", "Nearly all the compounds of Po from which the hull is built are copies of like elements' compounds, so a missing competing phase is likelier than usual."], "values": {"band_gap_eV": 2.73, "gap_type": "indirect", "valence_top_at": "M", "conduction_bottom_at": "X", "least_direct_gap_eV": 2.96, "least_direct_gap_at": "X", "band_gap_with_spin_orbit_eV": 2.26, "gap_type_with_spin_orbit": "direct, or nearly so", "least_direct_gap_with_spin_orbit_eV": 2.26}, "structure": {"cell": {"a": 4.81}, "sites": [["Na", "3c", 0, 0.5, 0.5], ["H", "1b", 0.5, 0.5, 0.5], ["Po", "1a", 0, 0, 0]], "relaxed_in": "r²SCAN", "starting_structure": "a guess, made by putting other elements into another crystal's structure, with its cell estimated from like compounds, by learned potentials and a fit to DFT's volumes"}, "ground_state": {"method": "r²SCAN", "program": "dft", "energy_above_hull_meV_per_atom": 0, "band_gap_eV": 2.65, "band_gap_with_spin_orbit_eV": 2.22, "magnetic_order": "none"}, "run_times": {"this_property": ["HSE06 single point with band energies (5 atoms, 5×5×5 k-mesh, bands at 4 k-points): 10 s on 16 vCPUs (Intel Xeon).", "HSE06 single point (5 atoms, 32 k-points): 4 s on 16 vCPUs (Intel Xeon).", "HSE06+SOC single point (5 atoms, 32 k-points): 23 s on 16 vCPUs (Intel Xeon).", "Together these used 9.9 vCPU-minutes."]}}